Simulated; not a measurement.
{"series": "Slip in D0₂₂ TiAl3", "what_changes": "the fault or slip", "about": "These values are gathered from the members' own records, and the series may have further members that aren't given here. A pair of members is compared in the methods that have both. The methods disagree on it if two put it in opposite orders, each by more than any stated margin, and it's otherwise too close to tell if one is within that margin. Signs are counted likewise. A percentage is null where the mean size is within the margin. Agreement between methods doesn't show that they're right.", "quantities": [{"quantity": "the highest energy on the straight path, in mJ/m²", "methods_and_checks": ["r²SCAN relaxed a member in the DFT code, with plane waves and PAW, and any other functional is a single point on that structure, scaled to its own volume but for HSE06 and TASK. The energy of slip hasn't been checked against measurements."], "members": [{"member": "slip by 1/2[1 1 -1] on (1 1 2)", "r2SCAN": 1594.0, "PBEsol": 1518.0, "RPBE": 1390.0, "LDA": 1550.0}, {"member": "slip by [0 1 0] on (0 0 1)", "r2SCAN": 2028.0, "PBEsol": 1991.0, "RPBE": 1795.0, "LDA": 2033.0}, {"member": "slip by [1 -1 0] on (1 1 2)", "r2SCAN": 937.0, "PBEsol": 893.0, "RPBE": 827.0, "LDA": 925.0}, {"member": "slip by [1 0 0] on (0 1 0)", "note": "r²SCAN gave atoms moments of up to 0.48 μB, though the host isn't a magnet. It tends to overstate metals' magnetism.", "r2SCAN": 2317.0, "PBEsol": 2240.0, "RPBE": 2002.0, "LDA": 2303.0}], "agreement": {"margin": 5.0, "all methods": {"on_each_member's_sign": {"agree": 4, "disagree": 0}, "on_each_pair's_order": {"agree": 6, "disagree": 0}}, "PBEsol against r2SCAN": {"on_each_member's_sign": {"agree": 4, "disagree": 0}, "on_each_pair's_order": {"agree": 6, "disagree": 0}, "mean_difference": -58.5, "mean_absolute_difference_as_percent_of_the_mean_size": 3.4, "mean_absolute_difference_in_changes_between_members_as_percent_of_their_mean_size": 3.3}, "RPBE against r2SCAN": {"on_each_member's_sign": {"agree": 4, "disagree": 0}, "on_each_pair's_order": {"agree": 6, "disagree": 0}, "mean_difference": -216.0, "mean_absolute_difference_as_percent_of_the_mean_size": 12.5, "mean_absolute_difference_in_changes_between_members_as_percent_of_their_mean_size": 14.1}, "LDA against r2SCAN": {"on_each_member's_sign": {"agree": 4, "disagree": 0}, "on_each_pair's_order": {"agree": 6, "disagree": 0}, "mean_difference": -16.2, "mean_absolute_difference_as_percent_of_the_mean_size": 1.1, "mean_absolute_difference_in_changes_between_members_as_percent_of_their_mean_size": 3.3}}}]}